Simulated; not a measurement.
{"series": "Single impacts of Ar on Si(111), with one H on each top Si atom, along the normal, aimed at point 1 of an evenly scattered sequence", "what_changes": "the impact's energy", "about": "These values are gathered from the members' own records, and the series may have further members that aren't given here. A pair of members is compared in the methods that have both. The methods disagree on it if two put it in opposite orders, each by more than any stated margin, and it's otherwise too close to tell if one is within that margin. Signs are counted likewise. A percentage is null where the mean size is within the margin. Agreement between methods doesn't show that they're right.", "quantities": [{"quantity": "the share of its energy that the projectile takes away, in %", "methods_and_checks": ["Each value is from one trajectory of a neutral atom into a slab at rest, by Born–Oppenheimer dynamics in VASP in the functional that is named. It hasn't been checked against measurements. The periodic cells are small, which can change what leaves and the damage. Such cells were tested against much larger ones with Ar, on a learned potential. Where either cell lost an atom off its top, both lost as many in about 70%. The counts of broken bonds differed by 28% of their mean. Bonds are judged by distance."], "members": [{"member": "25 eV", "note": "In r²SCAN: The Ar is still trapped at the end, and once relaxed lies 3.9 Å beneath the host's top, 2.55 Å from the nearest Si. Nothing leaves within 533 fs. Once relaxed, atoms of the slab that have moved by over 1 Å: 2 Si (the deepest began 3.9 Å beneath the host's top). The furthest move is 1.65 Å. Bonds between its remaining atoms that are broken: 1 Si–Si. New ones: 2 Si–Si (2.66 to 2.75 Å). Its own record lists a doubt.", "r²SCAN": 0.0}, {"member": "50 eV", "note": "In r²SCAN: The Ar hasn't left by the end, when it's 4.2 Å beneath the host's top, with 0.3 eV of kinetic energy. Knocked out through the back: Si. The impact reaches the slab's back, so the slab wasn't relaxed. Its own record lists a doubt.", "r²SCAN": 0.0}]}, {"quantity": "the projectile's greatest depth beneath the host's highest atom, in Å", "methods_and_checks": ["Each value is from one trajectory of a neutral atom into a slab at rest, by Born–Oppenheimer dynamics in VASP in the functional that is named. It hasn't been checked against measurements."], "members": [{"member": "25 eV", "note": "Its own record lists a doubt.", "r²SCAN": 4.41}, {"member": "50 eV", "note": "Its own record lists a doubt.", "r²SCAN": 4.57}]}, {"quantity": "the greatest kinetic energy of any of the slab's atoms, in eV", "methods_and_checks": ["Each value is from one trajectory of a neutral atom into a slab at rest, by Born–Oppenheimer dynamics in VASP in the functional that is named. It hasn't been checked against measurements."], "members": [{"member": "25 eV", "note": "Its own record lists a doubt.", "r²SCAN": 4.05}, {"member": "50 eV", "note": "Its own record lists a doubt.", "r²SCAN": 23.61}]}, {"quantity": "the potential energy at the step with the greatest force on the projectile, in eV", "methods_and_checks": ["Single points in VASP on structures from one r²SCAN trajectory for each member, counted from the slab at rest and the projectile far away. All the methods share those structures, and what an impact leaves is partly chance, so their agreement doesn't make a jump between members a trend. No such energy has been checked against a measurement."], "members": [{"member": "25 eV", "note": "Its own record lists a doubt.", "r²SCAN": 16.78, "r²SCAN+rVV10": 16.51, "PBEsol": 15.26, "RPBE": 17.02}, {"member": "50 eV", "note": "Its own record lists a doubt.", "r²SCAN": 26.64, "r²SCAN+rVV10": 26.42, "PBEsol": 25.28, "RPBE": 27.14}], "agreement": {"margin": 0.2, "all methods": {"on_each_member's_sign": {"agree": 2, "disagree": 0}, "on_each_pair's_order": {"agree": 1, "disagree": 0}}, "r²SCAN+rVV10 against r²SCAN": {"on_each_member's_sign": {"agree": 2, "disagree": 0}, "on_each_pair's_order": {"agree": 1, "disagree": 0}, "mean_difference": -0.245, "mean_absolute_difference_as_percent_of_the_mean_size": 1.1, "mean_absolute_difference_in_changes_between_members_as_percent_of_their_mean_size": 0.5}, "PBEsol against r²SCAN": {"on_each_member's_sign": {"agree": 2, "disagree": 0}, "on_each_pair's_order": {"agree": 1, "disagree": 0}, "mean_difference": -1.44, "mean_absolute_difference_as_percent_of_the_mean_size": 6.6, "mean_absolute_difference_in_changes_between_members_as_percent_of_their_mean_size": 1.6}, "RPBE against r²SCAN": {"on_each_member's_sign": {"agree": 2, "disagree": 0}, "on_each_pair's_order": {"agree": 1, "disagree": 0}, "mean_difference": 0.37, "mean_absolute_difference_as_percent_of_the_mean_size": 1.7, "mean_absolute_difference_in_changes_between_members_as_percent_of_their_mean_size": 2.6}}}]}